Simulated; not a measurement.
{"formula": "BaGa2Te4", "space_group": "P4/nbm", "property": "phonon spectrum", "method": {"name": "harmonic phonons by finite displacements in r²SCAN+rVV10", "program": "The DFT code for the forces and phonopy 4.13 for the interpolation, with our own scripts for the force constants and sums", "known_error": "In our tests of r²SCAN on insulators without moments, the highest optical frequency at Γ, without any longitudinal shift, was typically 1.3% from the measured one (91 crystals) and the entropy at 298 K 1.2% (62), with nine in ten within about 6 and 4%, but one soft polar mode was 30% too low."}, "notes": ["The force constants are from frozen waves at 6 distinct wavevectors, on a superlattice that is at least 13 Å across.", "The LO–TO splitting is from Born charges and ε∞ found by perturbation theory with r²SCAN.", "The optical frequencies at Γ are without the shift of the longitudinal modes.", "The sums over the modes are given whether or not the crystal survives to each temperature, and leave out anharmonicity and thermal expansion.", "An instability between the calculated wavevectors could be missed, as could a weak one to a uniform strain.", "The Debye temperature is that of a Debye spectrum with the same mean frequency, and can lie far from the usual one, which rests on the sound waves.", "The dispersion's lines are in the reciprocal axes of the conventional cell, and run from Γ up to the wave that doubles the primitive cell. A point with * is interpolated, which is least sure for the lowest branches, and can make a real mode imaginary. At ζ = 0 the longitudinal modes have their shift for that direction.", "The values leave out spin–orbit coupling.", "The remaining notes are on the crystal's structure and ground state.", "Without spin–orbit coupling, a narrow gap in r²SCAN+rVV10 of a compound of Sb, Te, Hg or Tl can be too wide as well as too narrow.", "With spin–orbit coupling a gap in r²SCAN+rVV10 is usually too narrow, so it needn't be nearer the real one than the gap without."], "structure": {"origin_choice": 2, "cell": {"a": 8.495, "c": 6.73}, "sites": [["Ba", "2a", 0.25, 0.25, 0], ["Ga", "2c", 0.75, 0.25, 0], ["Ga", "2d", 0.75, 0.25, 0.5], ["Te", "8m", 0.0807, 0.9193, 0.2519]], "relaxed_in": "r²SCAN+rVV10", "starting_structure": "a guess, made by putting other elements into another crystal's structure, and relaxing or resizing it with learned potentials"}, "values": {"has_imaginary_modes": false, "highest_frequency_cm-1": 237, "optical_frequencies_at_gamma_cm-1": [30, 45, 45, 50, 63, 63, 65, 65, 65, 67, 70, 70, 84, 86, 87, 87, 90, 94, 94, 106, 107, 108, 108, 119, 123, 141, 141, 170, 170, 173, 173, 182, 184, 203, 203, 217, 217, 234, 236], "highest_longitudinal_frequency_at_gamma_cm-1": 237, "frequencies_at_zone_boundary_cm-1": {"X": [27, 27, 32, 32, 45, 45, 51, 51, 61, 61, 64, 64, 71, 71, 71, 71, 87, 87, 89, 89, 99, 99, 107, 107, 108, 108, 123, 123, 142, 142, 171, 171, 172, 172, 183, 183, 209, 209, 218, 218, 235, 235], "A": [30, 30, 42, 42, 50, 50, 53, 53, 57, 57, 65, 65, 70, 70, 76, 76, 79, 79, 94, 94, 96, 96, 100, 100, 106, 106, 128, 128, 139, 139, 172, 172, 172, 172, 208, 208, 212, 212, 216, 216, 218, 218], "Z": [31, 31, 41, 47, 47, 53, 53, 58, 58, 64, 64, 69, 69, 75, 76, 76, 77, 79, 79, 83, 87, 92, 101, 101, 111, 111, 127, 128, 139, 139, 172, 172, 173, 173, 207, 207, 209, 209, 212, 214, 222, 229], "M": [36, 36, 40, 40, 44, 44, 48, 48, 50, 50, 67, 67, 73, 73, 75, 75, 87, 87, 88, 88, 97, 97, 106, 106, 108, 108, 124, 124, 143, 143, 170, 170, 172, 172, 183, 183, 204, 204, 217, 217, 236, 236], "R": [38, 38, 45, 45, 46, 46, 54, 54, 62, 62, 64, 64, 67, 67, 72, 72, 80, 80, 89, 89, 92, 92, 105, 105, 106, 106, 128, 128, 139, 139, 173, 173, 173, 173, 209, 209, 209, 209, 216, 216, 220, 220]}, "dispersion_cm-1": {"(ζ, 0, 0)": {"ζ = 0": [0, 0, 0, 30, 45, 45, 50, 63, 64, 65, 65, 65, 67, 70, 71, 84, 86, 87, 87, 90, 94, 94, 106, 107, 108, 118, 119, 123, 141, 141, 170, 170, 173, 173, 182, 184, 203, 217, 217, 218, 234, 236], "ζ = 1/4*": [15, 16, 26, 33, 40, 46, 48, 60, 63, 63, 64, 65, 68, 69, 71, 81, 86, 87, 87, 90, 94, 100, 104, 107, 108, 114, 120, 124, 142, 142, 170, 171, 172, 172, 182, 184, 205, 215, 217, 218, 234, 236], "ζ = 1/2": [27, 27, 32, 32, 45, 45, 51, 51, 61, 61, 64, 64, 71, 71, 71, 71, 87, 87, 89, 89, 99, 99, 107, 107, 108, 108, 123, 123, 142, 142, 171, 171, 172, 172, 183, 183, 209, 209, 218, 218, 235, 235]}, "(ζ, ζ, 0)": {"ζ = 0": [0, 0, 0, 30, 45, 45, 50, 63, 64, 65, 65, 65, 67, 70, 71, 84, 86, 87, 87, 90, 94, 94, 106, 107, 108, 118, 119, 123, 141, 141, 170, 170, 173, 173, 182, 184, 203, 217, 217, 218, 234, 236], "ζ = 1/4*": [19, 23, 36, 37, 42, 43, 46, 58, 58, 60, 66, 66, 68, 70, 74, 79, 81, 88, 88, 92, 94, 104, 106, 107, 108, 108, 121, 124, 142, 142, 170, 171, 171, 173, 183, 184, 204, 212, 217, 218, 235, 236], "ζ = 1/2": [36, 36, 40, 40, 44, 44, 48, 48, 50, 50, 67, 67, 73, 73, 75, 75, 87, 87, 88, 88, 97, 97, 106, 106, 108, 108, 124, 124, 143, 143, 170, 170, 172, 172, 183, 183, 204, 204, 217, 217, 236, 236]}, "(0, 0, ζ)": {"ζ = 0": [0, 0, 0, 30, 45, 45, 50, 63, 63, 65, 65, 65, 69, 70, 70, 84, 86, 87, 87, 90, 94, 94, 106, 107, 108, 108, 119, 123, 141, 141, 170, 170, 173, 173, 184, 203, 203, 215, 217, 217, 234, 237], "ζ = 1/4*": [21, 21, 36, 41, 47, 47, 55, 58, 58, 62, 62, 66, 66, 69, 71, 82, 85, 86, 86, 91, 92, 96, 96, 101, 110, 110, 125, 125, 140, 141, 172, 172, 172, 172, 194, 205, 205, 213, 213, 218, 228, 234], "ζ = 1/2": [31, 31, 41, 47, 47, 53, 53, 58, 58, 64, 64, 69, 69, 75, 76, 76, 77, 79, 79, 83, 87, 92, 101, 101, 111, 111, 127, 128, 139, 139, 172, 172, 173, 173, 207, 207, 209, 209, 212, 214, 222, 229]}}, "density_of_states": {"bin_width_cm-1": 20, "percent_of_modes": [1, 7, 15, 16, 14, 9, 7, 3, 10, 3, 12, 4]}, "mean_frequency_cm-1": 113, "mean_frequency_by_element_cm-1": {"Ba": 76, "Ga": 160, "Te": 99}, "debye_temperature_of_the_mean_frequency_K": 217, "widest_gap_cm-1": 27, "branch_groups": [{"branches": 28, "range_cm-1": [0, 128], "kinetic_energy_percent": {"Te": 66, "Ba": 21, "Ga": 12}}, {"branches": 2, "range_cm-1": [138, 143], "kinetic_energy_percent": {"Te": 97}}, {"branches": 4, "range_cm-1": [170, 173], "kinetic_energy_percent": {"Ga": 67, "Te": 33}}, {"branches": 8, "range_cm-1": [182, 237], "kinetic_energy_percent": {"Ga": 73, "Te": 27}}], "zero_point_energy_meV_per_atom": 21.0, "vibrational_free_energy_meV_per_atom": {"50 K": 19, "100 K": 12, "200 K": -17, "298 K": -58, "600 K": -227, "1000 K": -511}, "vibrational_entropy_J_per_K_mol_atoms": {"50 K": 8.6, "100 K": 19.9, "200 K": 35.0, "298 K": 44.5, "600 K": 61.7, "1000 K": 74.3}, "isochoric_heat_capacity_J_per_K_mol_atoms": {"50 K": 12.6, "100 K": 19.6, "200 K": 23.3, "298 K": 24.2, "600 K": 24.7, "1000 K": 24.9}, "isochoric_specific_heat_at_298_K_J_per_g_K": 0.215, "mean_on_site_force_constant_N_per_m": {"Ba": 53, "Ga": 123, "Te": 93}, "rms_displacement_along_one_axis_at_298_K_Å": {"Ba": 0.132, "Ga": 0.12, "Te": 0.12}, "rms_displacement_along_one_axis_at_0_K_Å": {"Ba": 0.044, "Ga": 0.046, "Te": 0.042}, "rms_displacement_by_axis_at_298_K_Å": {"Ba": {"c": 0.152, "perpendicular to c": 0.121}, "Ga": {"c": 0.101, "perpendicular to c": 0.128}, "Te": {"c": 0.115, "perpendicular to c": 0.123}}}, "ground_state": {"method": "r²SCAN+rVV10", "program": "dft", "energy_above_hull_meV_per_atom": 0, "magnetic_order": "none"}, "notes_on_the_results": {"notes": ["The zone's boundary is listed only where a wave doubles the cell. The softest mode there has 62% of its kinetic energy on Te, 20% on Ba and 18% on Ga."]}, "run_times": {"this_property": ["r²SCAN+rVV10 single point (14 atoms, 128 k-points): 35 s on 4 vCPUs (AMD EPYC).", "r²SCAN+rVV10 single point, 35 runs: from 27 s (14 atoms, 128 k-points) to 77 s (28 atoms, 64 k-points) on 16 vCPUs (AMD EPYC), summing to 31 min.", "r²SCAN DFPT permittivity and Born charges with their ground state (14 atoms, 72 k-points, further k-points of its own for the field's response): 64 s on 16 vCPUs (AMD EPYC).", "phonopy, phonon spectrum and thermal properties from given force constants (14 atoms): 3 s on 4 vCPUs (AMD EPYC).", "phonopy, phonon density of states from given force constants (14 atoms): 2 s on 4 vCPUs (AMD EPYC).", "phonopy, phonon dispersion from given force constants (14 atoms): 1 s on 4 vCPUs (AMD EPYC).", "Together these used 8.7 vCPU-hours."]}}